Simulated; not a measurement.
{"material": "P-4m2 HgCdTe₂(100) [zincblende (110)] on I4₁/a BaAu₂O₄(112)", "family": "junctions of semiconductors and insulators", "design": {"substrate": "BaAu2O4", "film": "HgCdTe2", "fit": 1}, "method": "One abrupt interface between two stoichiometric slabs in vacuum, at 0 K, with the film strained to the substrate. Indices are on the axes of each space group's standard setting. Each crystal was relaxed beforehand in r²SCAN+rVV10 in VASP. The learned potential PET-MAD ranked its faces and endings, and with D3 chose the arrangement, and but for magnetic metals and some other magnets set the film's thinning and inner displacements and each slab's far face, which DFT holds as they are. r²SCAN+rVV10 in our DFT code (PAW, 480 eV, dipole correction) relaxed up to 6 Å on each side of the interface, and the same atoms of each slab alone, for up to three pairs of endings. The values are those of the pair with the highest work of separation less the cost of its two cuts, which is the potential's less what the bare slabs gain in DFT. Band edges are those of the unstrained bulk crystals in HSE06, plus any spin–orbit shift from r²SCAN in VASP, lined up by the atoms' potentials in each slab's middle, and followed to the interface along any field there.", "check_against_measurements": {"summary": "The valence offsets were compared with published measurements on 103 pairs, whatever face was measured, and the conduction offsets on 40, many of them derived from measured gaps. They were 0.91 and 0.93 eV off (root mean square). Half of the valence offsets were within 0.38 eV, but 19 missed by over 1 eV, and the worst by 3.9 eV. Sorted afterwards, those with a face that is said to be made neutral by a partly filled plane, or with a warning of a field, did no better than predicting no change, and those with a gap of over 6 eV were about 1.2 eV off. The work and the dipole are unchecked. About a fifth of the library was added after this comparison: most of its magnets, ordered alloys and semimetals, every crystal of over 24 atoms, and those with Pr, Nd or a noble gas.", "properties": {"valence offset": {"bar": "missed, with a mean error in a change of 0.92 eV, against a bar of 0.35 and 1.76 for predicting no change", "least_change_taken_as_resolved": "0.95 eV"}, "conduction offset": {"bar": "missed, with a mean error in a change of 0.70 eV, against a bar of 0.35 and 1.42 for predicting no change", "least_change_taken_as_resolved": "0.95 eV"}}}, "known_limit": "Our DFT code often warns that a k-mesh, which is shifted off Γ, lacks the crystal's symmetry. For 107 bulk crystals with that warning, the HSE06 gaps were within 0.1 eV of VASP's. Its effect on the slabs is untested.", "warnings": ["Spin–orbit coupling may close or invert HgCdTe₂'s gap, which these edges don't allow for, so they may be out by a few tenths of an eV.", "Under this face, HgCdTe₂'s ordered cell has planes with unlike shares of Hg and Cd, where a random alloy's are alike. So its bare levels and the values belong to this ordering and ending, and needn't be the alloy's.", "HgCdTe₂ is a small ordered cell, which stands for a crystal whose mixed atoms are usually disordered. Its gap and band edges may differ from a random one's by a few tenths of an eV.", "Nothing tests how far the two crystals would react in time, or whether this interface could be grown. Other faces, endings or oxygen contents can give very different values."], "caution": "Some of these results are doubtful; see the notes after them.", "substrate": {"formula": "BaAu2O4", "space_group": "I4_1/a", "lattice_lengths_A": [6.426, 6.426, 10.284], "face": "(112)", "cells_in_the_ending": 1, "outer_planes_before_relaxing": "AuO, O at 0.6 Å, O at 1.0 Å, Ba₂Au₂O₂ at 1.7 Å (the cut goes through a plane of Au₂O₂, and leaves it partly filled, with AuO)", "on_the_relaxed_bare_face": "each element's outermost atom lies at a depth of 0.0 Å for O, 0.6 Å for Au and 1.7 Å for Ba", "hse06_gap_eV": 3.01, "r2scan_rvv10_gap_without_spin_orbit_coupling_eV": 1.83, "spin_orbit_coupling_included": true, "bare_ionisation_energy_eV": 7.0, "bare_electron_affinity_eV": 3.99}, "film": {"formula": "HgCdTe2", "space_group": "P-4m2", "lattice_lengths_A": [4.609, 4.609, 6.555], "face": "(100)", "cells_in_the_ending": 1, "outer_planes_before_relaxing": "CdTe, HgTe at 2.3 Å", "on_the_relaxed_bare_face": "each element's outermost atom lies at a depth of 0.0 Å for Te, 0.8 Å for Cd and 2.3 Å for Hg", "note": "The lattice lengths are the unstrained crystal's, and the bare levels the strained film's.", "hse06_gap_eV": 0.43, "r2scan_rvv10_gap_without_spin_orbit_coupling_eV": 0.29, "spin_orbit_coupling_included": true, "bare_ionisation_energy_eV": 5.11, "bare_electron_affinity_eV": 4.68}, "fit": "2 cells of HgCdTe₂(100) on 1 of BaAu₂O₄(112), with [001] along [11-1], in 62.4 Å² and 124 atoms; the film is strained by +4.7% and −1.4% in the plane and −2.0% along its normal", "values": {"valence_offset_eV": 1.38, "conduction_offset_eV": -1.2, "work_of_separation_J_per_m2": 1.47, "shortest_distance_across_A": 1.99, "interface_dipole_eV": -0.51, "alignment": "straddling (type I), with the lower conduction edge in HgCdTe₂ and the higher valence edge in HgCdTe₂"}, "standard_errors": {}, "definitions": {"valence_offset_eV": "The film's valence edge less the substrate's.", "conduction_offset_eV": "The film's conduction edge less the substrate's.", "work_of_separation_J_per_m2": "The energy to part the interface into two relaxed slabs, with the film still strained.", "shortest_distance_across_A": "The shortest distance between an atom of the substrate and one of the film.", "interface_dipole_eV": "How far joining raises the film's levels against the substrate's, from where a common vacuum level puts them."}, "search": ["the learned potential PET-MAD, with D3's dispersion, relaxed 64 placings of 2 pairs of endings, and has a work of separation of 1.60 J/m² for this one", "BaAu₂O₄ ends, before relaxing and in one cell of its face, in AuO, O at 0.6 Å, O at 1.0 Å, Ba₂Au₂O₂ at 1.7 Å (the cut goes through a plane of Au₂O₂, and leaves it partly filled, with AuO)", "HgCdTe₂ ends, before relaxing and in one cell of its face, in CdTe, HgTe at 2.3 Å", "HgCdTe₂'s indices are on its ordered cell's axes, and its (100) is the (110) face of its parent zincblende"], "other_endings": ["in the same DFT with HgCdTe₂ ending in HgTe, CdTe at 2.3 Å, which ranks 0.34 J/m² behind: valence offset +0.46 eV, conduction offset −2.12 eV, dipole −1.30 eV and work of separation 1.13 J/m², with a bare ionisation energy of 5.25 eV for HgCdTe₂ and Hg–O nearest across (its joined cell's furthest atom, of Hg, moved 2.15 Å; less sure, for charge in r²SCAN's own bands, states deep in a bare slab's gap, a rearranged joined cell, a rearranged bare slab and the start of a reaction or of mixing)"], "bonding": "shortest distance across 1.99 Å (Te–O, the film's atom first); contacts within 1.17 times their covalent radii and 0.7 Å of both atoms' shortest: Te–O 1.6 per nm² at 1.99 Å, Cd–O 6.4 per nm² at 2.10–2.32 Å, Te–Au 1.6 per nm² at 2.59 Å", "structure": {"cell_A": [[6.862, 0.0, 0.0], [0.0, 9.087, 0.0], [0.0, 0.0, 56.0]], "symbols": "Au O O O O Ba Ba Au Au O O O O Au Au O O O O Ba Ba Au Au O O O O Au Au O O O O Ba Ba Au Au O O O O Au Au O O O O Ba Ba Au Au O O O O Au Au O O O O Ba Ba Au Au O O O O Au Au O O O O Ba Ba Au Au O O O O Au Hg Te Cd Te Hg Te Cd Te Hg Te Cd Te Hg Te Cd Te Hg Te Cd Te Hg Te Cd Te Hg Te Cd Te Hg Te Cd Te Hg Te Cd Te Hg Te Cd Te", "substrate_atoms": 84, "positions_from_the_learned_potential_A": [[1.65, 5.75, 7.7], [6.17, 2.38, 7.93], [0.05, 6.76, 7.13], [1.97, 8.83, 7.87], [5.02, 2.08, 8.65], [1.94, 2.26, 8.65], [5.51, 4.83, 8.68], [0.18, 8.19, 8.53], [3.59, 8.09, 8.75], [2.95, 4.79, 8.92], [5.4, 7.43, 9.39], [0.33, 0.56, 9.92], [0.76, 3.97, 10.42], [5.38, 1.22, 10.46], [1.96, 5.58, 10.54], [3.03, 7.26, 10.6], [3.5, 1.8, 10.94], [5.12, 4.17, 11.42], [0.97, 6.39, 12.07], [5.16, 6.83, 12.16], [1.71, 0.01, 12.15], [3.4, 3.42, 12.14], [6.82, 3.4, 12.16], [5.81, 0.39, 12.26], [1.69, 2.66, 12.9], [3.3, 5.09, 13.26], [3.81, 8.54, 13.84], [1.48, 5.68, 13.87], [4.91, 1.14, 13.87], [6.01, 2.82, 13.9], [6.52, 6.27, 14.48], [1.26, 8.7, 14.85], [3.98, 1.89, 15.48], [1.27, 2.27, 15.57], [4.7, 4.54, 15.57], [6.41, 7.95, 15.57], [2.98, 7.95, 15.57], [1.99, 4.93, 15.67], [4.7, 7.2, 16.3], [6.31, 0.55, 16.67], [6.82, 4.0, 17.25], [4.49, 1.14, 17.28], [1.06, 5.68, 17.28], [2.16, 7.36, 17.31], [2.67, 1.73, 17.88], [4.27, 4.16, 18.25], [0.12, 6.43, 18.89], [4.28, 6.82, 18.98], [0.84, -0.0, 18.98], [2.56, 3.41, 18.98], [5.99, 3.41, 18.98], [5.0, 0.39, 19.07], [0.85, 2.66, 19.71], [2.45, 5.09, 20.07], [2.96, 8.54, 20.65], [0.63, 5.68, 20.68], [4.06, 1.14, 20.68], [5.16, 2.82, 20.71], [5.68, 6.27, 21.29], [0.42, 8.7, 21.66], [3.14, 1.87, 22.31], [0.4, 2.31, 22.34], [3.85, 4.53, 22.32], [5.58, 7.94, 22.39], [2.14, 7.96, 22.39], [1.15, 4.99, 22.52], [3.86, 7.19, 23.12], [5.46, 0.53, 23.5], [5.98, 4.08, 24.07], [3.61, 1.05, 24.08], [0.2, 5.73, 24.14], [1.34, 7.4, 24.17], [1.73, 1.62, 24.6], [3.39, 4.01, 24.94], [6.1, 6.42, 25.81], [3.46, 6.71, 25.7], [6.81, 9.06, 25.74], [1.69, 3.29, 25.69], [5.08, 3.3, 25.77], [4.08, 0.26, 25.9], [6.82, 2.7, 26.63], [1.83, 4.8, 27.05], [1.79, 0.52, 27.86], [3.61, 1.78, 27.28], [4.65, 7.76, 48.07], [6.02, 5.49, 48.87], [0.71, 5.49, 46.51], [2.43, 7.77, 46.41], [4.22, 7.77, 44.18], [5.93, 5.51, 44.17], [0.78, 5.53, 41.92], [2.48, 7.81, 41.92], [4.22, 7.77, 39.66], [5.93, 5.51, 39.66], [0.78, 5.53, 37.4], [2.48, 7.81, 37.4], [4.22, 7.77, 35.14], [5.93, 5.51, 35.14], [0.78, 5.53, 32.89], [2.48, 7.81, 32.89], [4.03, 7.66, 30.45], [6.05, 5.62, 30.4], [6.66, 5.5, 27.63], [1.84, 7.8, 28.74], [4.65, 3.22, 48.07], [6.02, 0.95, 48.87], [0.71, 0.95, 46.51], [2.43, 3.22, 46.41], [4.22, 3.23, 44.18], [5.93, 0.96, 44.17], [0.78, 0.99, 41.92], [2.48, 3.26, 41.92], [4.22, 3.23, 39.66], [5.93, 0.96, 39.66], [0.78, 0.99, 37.4], [2.48, 3.26, 37.4], [4.22, 3.23, 35.14], [5.93, 0.96, 35.14], [0.78, 0.99, 32.89], [2.48, 3.26, 32.89], [4.55, 3.36, 31.04], [5.83, 0.92, 30.67], [0.51, 2.1, 28.75], [2.76, 3.84, 28.68]], "relaxed_positions_A": [[1.65, 5.75, 7.7], [6.17, 2.38, 7.93], [0.05, 6.76, 7.13], [1.97, 8.83, 7.87], [5.02, 2.08, 8.65], [1.94, 2.26, 8.65], [5.51, 4.83, 8.68], [0.18, 8.19, 8.53], [3.59, 8.09, 8.75], [2.95, 4.79, 8.92], [5.4, 7.43, 9.39], [0.33, 0.56, 9.92], [0.76, 3.97, 10.42], [5.38, 1.22, 10.46], [1.96, 5.58, 10.54], [3.03, 7.26, 10.6], [3.5, 1.8, 10.94], [5.12, 4.17, 11.42], [0.97, 6.39, 12.07], [5.16, 6.83, 12.16], [1.71, 0.01, 12.15], [3.4, 3.42, 12.14], [6.82, 3.4, 12.16], [5.81, 0.39, 12.26], [1.69, 2.66, 12.9], [3.3, 5.09, 13.26], [3.81, 8.54, 13.84], [1.48, 5.68, 13.87], [4.91, 1.14, 13.87], [6.01, 2.82, 13.9], [6.52, 6.27, 14.48], [1.26, 8.7, 14.85], [3.98, 1.89, 15.48], [1.27, 2.27, 15.57], [4.7, 4.54, 15.57], [6.41, 7.95, 15.57], [2.98, 7.95, 15.57], [1.99, 4.93, 15.67], [4.7, 7.2, 16.3], [6.31, 0.55, 16.67], [6.82, 4.0, 17.25], [4.49, 1.14, 17.28], [1.06, 5.68, 17.28], [2.16, 7.36, 17.31], [2.67, 1.73, 17.88], [4.27, 4.16, 18.25], [0.12, 6.43, 18.89], [4.28, 6.82, 18.98], [0.84, 0.0, 18.98], [2.56, 3.41, 18.98], [5.99, 3.41, 18.98], [5.0, 0.39, 19.07], [0.85, 2.66, 19.71], [2.45, 5.09, 20.07], [2.96, 8.54, 20.65], [0.63, 5.68, 20.68], [4.06, 1.14, 20.68], [5.16, 2.82, 20.71], [5.68, 6.27, 21.29], [0.42, 8.7, 21.66], [3.14, 1.87, 22.3], [0.43, 2.3, 22.38], [3.86, 4.54, 22.31], [5.58, 7.94, 22.38], [2.13, 7.96, 22.38], [1.13, 5.0, 22.51], [3.85, 7.19, 23.08], [5.48, 0.52, 23.49], [5.98, 4.08, 24.07], [3.63, 1.03, 24.06], [0.17, 5.76, 24.13], [1.31, 7.42, 24.14], [1.77, 1.55, 24.64], [3.42, 3.97, 24.87], [6.05, 6.47, 25.77], [3.45, 6.67, 25.67], [6.83, 9.07, 25.78], [1.69, 3.32, 25.63], [5.1, 3.3, 25.75], [4.1, 0.23, 25.86], [6.85, 2.72, 26.59], [1.63, 5.04, 26.56], [1.95, 0.57, 27.93], [3.67, 1.76, 27.2], [4.9, 7.7, 48.08], [6.27, 5.44, 48.88], [0.96, 5.44, 46.52], [2.67, 7.71, 46.42], [4.46, 7.72, 44.18], [6.18, 5.45, 44.18], [1.03, 5.48, 41.92], [2.73, 7.75, 41.92], [4.46, 7.72, 39.67], [6.18, 5.45, 39.67], [1.03, 5.48, 37.41], [2.73, 7.75, 37.41], [4.46, 7.72, 35.15], [6.18, 5.45, 35.15], [1.03, 5.48, 32.89], [2.73, 7.75, 32.89], [4.3, 7.51, 30.43], [6.24, 5.44, 30.4], [6.73, 5.51, 27.6], [2.02, 7.86, 28.78], [4.9, 3.16, 48.08], [6.27, 0.89, 48.88], [0.96, 0.9, 46.52], [2.67, 3.17, 46.42], [4.46, 3.17, 44.18], [6.18, 0.91, 44.18], [1.03, 0.94, 41.92], [2.73, 3.21, 41.92], [4.46, 3.17, 39.67], [6.18, 0.91, 39.67], [1.03, 0.94, 37.41], [2.73, 3.21, 37.41], [4.46, 3.17, 35.15], [6.18, 0.91, 35.15], [1.03, 0.94, 32.89], [2.73, 3.21, 32.89], [4.59, 2.92, 30.82], [6.21, 0.73, 30.6], [0.72, 2.32, 28.75], [3.12, 3.8, 28.7]], "largest_force_eV_per_A": 0.051}, "notes_on_the_results": {"warnings": ["The slab of BaAu₂O₄ carries a field, by which its levels are put 0.21 eV lower at the interface than in its middle. The values are less sure for that.", "Alone, the slab of BaAu₂O₄ has states deep in its gap, as a face that isn't fully reconstructed does. Its bare levels, the dipole and the work may therefore be far from a real surface's, and so may the line-up where the crystals hardly bond.", "The joined cell has next to no gap in r²SCAN, so the offsets depend on how the states there are filled.", "The joined cell has rearranged, moving an atom of O in BaAu₂O₄ by 1.2 Å and an atom of Cd in HgCdTe₂ by 1.5 Å, and another search could end elsewhere.", "Alone, the slab of BaAu₂O₄ has rearranged, moving an atom of O by 3.3 Å. Its bare levels are that slab's, and the work is measured against it."]}, "run_times": ["structure search with the learned potential PET-MAD and D3 (124 atoms): 639 s on 16 vCPUs (AMD EPYC).", "r²SCAN+rVV10 potentials and edges of a bulk crystal in our DFT code, 2 runs (4 to 14 atoms): 4 to 7 s each on 16 vCPUs (AMD EPYC).", "HSE06 band edges of a bulk crystal in our DFT code, 2 runs (4 to 14 atoms): 8 to 18 s each on 16 vCPUs (AMD EPYC, Intel Xeon).", "r²SCAN+rVV10 relaxation of a slab in our DFT code, 5 runs (40 to 124 atoms): 38 to 824 s each on 16 vCPUs (AMD EPYC, Intel Xeon).", "r²SCAN+rVV10 single point of a slab in our DFT code, 5 runs (40 to 124 atoms): 39 to 405 s each on 16 vCPUs (AMD EPYC)."]}